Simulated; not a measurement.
{"formula": "Y2SiS5", "space_group": "P2_1/c", "property": "effective masses", "method": {"name": "r²SCAN without spin–orbit coupling or phonons, as the bare bands' conductivity masses, averaged over each edge's carriers at 300 K", "program": "The DFT code and BoltzTraP2 26.3.1", "known_error": "In our tests against HSE06 with spin–orbit coupling, r²SCAN's mean masses were 8% off for the electrons of 12 semiconductors and 13% off for the holes of nine, which were mostly too light."}, "notes": ["A carrier's mass is the harmonic mean over directions.", "The distance to the next band is the least at one k-point, among the states within 0.1 eV of the edge.", "Coordinates of k are in the reciprocal axes of the conventional cell.", "The remaining notes are on the crystal's structure and ground state.", "The gap in r²SCAN is typically 20 to 30% too narrow, by our tests."], "values": {"electron_mass_mₑ": 1.3, "electron_masses_by_direction_mₑ": {"along b": 1.0, "at 10° from a": 1.3, "at 10° from the normal to the ab plane": 1.9}, "electron_density_of_states_mass_mₑ": 1.5, "effective_density_of_conduction_states_at_300_K_per_cm3": 4.4e+19, "conduction_bottom_at": "zone-boundary point k = (0.5, 0, 0)", "distance_to_the_next_conduction_band_eV": 0.06, "hole_mass_mₑ": 1.9, "hole_masses_by_direction_mₑ": {"at 17° from a": 1.1, "along b": 2.2, "at 17° from the normal to the ab plane": 5.2}, "hole_density_of_states_mass_mₑ": 2.8, "effective_density_of_valence_states_at_300_K_per_cm3": 1.2e+20, "valence_top_at": "Γ", "distance_to_the_next_valence_band_eV": 0.0}, "structure": {"cell": {"a": 7.377, "b": 12.224, "c": 7.635, "beta": 101.42}, "sites": [["Y", "4e", 0.1607, 0.1663, 0.1316], ["Y", "4e", 0.238, 0.5922, 0.042], ["Si", "4e", 0.3346, 0.6158, 0.594], ["S", "4e", 0.1317, 0.7061, 0.6985], ["S", "4e", 0.1342, 0.1204, 0.499], ["S", "4e", 0.1686, 0.5288, 0.3805], ["S", "4e", 0.4197, 0.008, 0.2831], ["S", "4e", 0.4652, 0.2292, 0.9498]], "relaxed_in": "r²SCAN", "starting_structure": "a guess, made by putting other elements into another crystal's structure, and relaxing or resizing it with learned potentials"}, "ground_state": {"method": "r²SCAN", "program": "dft", "energy_above_hull_meV_per_atom": 34, "magnetic_order": "none"}, "run_times": {"this_property": ["r²SCAN single point with band energies, 6 runs (32 atoms, 20 k-points): from 15 s (bands at 32 k-points) to 75 s (bands at 320 k-points) on 16 vCPUs (AMD EPYC), summing to 4.8 min.", "BoltzTraP2, band interpolation and Boltzmann transport (32 atoms, 11 bands, 597 irreducible k-points): 14 s on 4 vCPUs (Intel Xeon).", "Together these used 78 vCPU-minutes."]}}